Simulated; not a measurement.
{"material": "Fm-3m InTe(100) on Pa-3 MgTe₂(100)", "family": "metals on semiconductors and insulators", "design": {"substrate": "MgTe2", "film": "InTe", "fit": 1}, "method": "One abrupt interface between two stoichiometric slabs in vacuum, at 0 K, with the film strained to the substrate. Indices are on the axes of each space group's standard setting. Each crystal was relaxed beforehand in r²SCAN+rVV10 in VASP. The learned potential PET-MAD ranked its faces and endings, and with D3 chose the arrangement, and but for magnetic metals and some other magnets set the film's thinning and inner displacements and each slab's far face, which DFT holds as they are. r²SCAN+rVV10 in our DFT code (PAW, 480 eV, dipole correction) relaxed up to 6 Å on each side of the interface, and the same atoms of each slab alone, for up to three pairs of endings. The values are those of the pair with the highest work of separation less the cost of its two cuts, which is the potential's less what the bare slabs gain in DFT. Band edges are those of the unstrained bulk crystals in HSE06, plus any spin–orbit shift from r²SCAN in VASP, lined up by the atoms' potentials in each slab's middle, and followed to the interface along any field there.", "check_against_measurements": {"summary": "The barriers were compared with published measurements on 249 pairs, whatever face was measured and with a pair's two barriers related by its measured gap, and were 0.45 eV off for electrons and 0.53 for holes (root mean square), with the largest misses on wide gaps. Their differences between two substrates under one metal beat predicting none, though for electrons only narrowly without the gaps of over 5 eV, but those between two metals on one substrate didn't: they were 0.44 eV off against 0.38, though 70% of those measured at 0.2 eV or more had the right sign. The works were compared with those of 62 pairs, mostly from liquid drops on ceramics or glass and then raised by 28% (the median by which the solid metals' calculated surface energies exceed their liquids' measured surface tensions), and were 0.76 J/m² too high on average, most of all on nitrides, SiC and diamond, and their differences were worse than predicting none (1.04 against 0.54 J/m²). The dipole is unchecked. Where two metals' barriers were calculated to differ by 0.65 eV or more, the measured difference was typically a third of that, so a ranking of metals is the calculation's, and may not hold in real contacts. The 25 electron barriers that were calculated at 0.6 eV or less, with 1.5 eV or more for holes, were 0.5 eV too low on average. About a fifth of the library was added after this comparison: most of its magnets, ordered alloys and semimetals, every crystal of over 24 atoms, and those with Pr, Nd or a noble gas. Eleven electron barriers with those metals, seven of them Cr's, were then 0.77 eV off, or 0.43 without Cr on BN, which was 2.2 eV too low. Three more were stopped unfinished.", "properties": {"electron barrier": {"bar": "missed, with an error in a change of substrate of 0.63 eV, against a bar of 0.40 and 1.31 for predicting no change", "least_change_taken_as_resolved": "0.65 eV"}, "hole barrier": {"bar": "missed, with an error in a change of substrate of 0.80 eV, against a bar of 0.40 and 1.71 for predicting no change", "least_change_taken_as_resolved": "0.8 eV"}}, "failed": {"a barrier's change between two metals on one substrate": "an error of 0.44 eV, against a bar of 0.40 and 0.38 for predicting no change", "work of separation": "an error in a change of 1.04 J/m², against a bar of 0.45 and 0.54 for predicting no change"}}, "known_limit": "Against measurements of liquid metals on crystals with a gap, this method's works of separation did worse than predicting no change. They are those of ideal, clean faces, and can be many times the measured ones, above all on diamond, SiC and nitrides.", "warnings": ["Nothing tests how far the two crystals would react in time, or whether this interface could be grown. Other faces, endings or oxygen contents can give very different values."], "substrate": {"formula": "MgTe2", "space_group": "Pa-3", "lattice_lengths_A": [7.043, 7.043, 7.043], "face": "(100)", "cells_in_the_ending": 1, "outer_planes_before_relaxing": "Te₂, Mg₂ at 0.8 Å, Te₂ at 1.6 Å", "on_the_relaxed_bare_face": "each element's outermost atom lies at a depth of 0.0 Å for Te and 1.1 Å for Mg", "hse06_gap_eV": 1.74, "r2scan_rvv10_gap_without_spin_orbit_coupling_eV": 1.33, "spin_orbit_coupling_included": true, "bare_ionisation_energy_eV": 5.52, "bare_electron_affinity_eV": 3.78}, "film": {"formula": "InTe", "space_group": "Fm-3m", "lattice_lengths_A": [6.197, 6.197, 6.197], "face": "(100)", "cells_in_the_ending": 1, "outer_planes_before_relaxing": "InTe, InTe at 3.1 Å", "on_the_relaxed_bare_face": "each element's outermost atom lies at a depth of 0.0 Å for Te and 0.3 Å for In", "note": "The lattice lengths are the unstrained crystal's, and the bare levels the strained film's.", "bare_work_function_eV": 4.49}, "fit": "5 cells of InTe(100) on 2 of MgTe₂(100), with [031] along [011], in 99.2 Å² and 124 atoms; the film is strained by +1.7% and +1.7% in the plane and −0.8% along its normal", "values": {"electron_barrier_eV": 0.9, "hole_barrier_eV": 0.85, "work_of_separation_J_per_m2": 0.35, "shortest_distance_across_A": 3.01, "interface_dipole_eV": -0.18}, "standard_errors": {}, "definitions": {"electron_barrier_eV": "The substrate's conduction edge less the Fermi level.", "hole_barrier_eV": "The Fermi level less the substrate's valence edge.", "work_of_separation_J_per_m2": "The energy to part the interface into two relaxed slabs, with the film still strained.", "shortest_distance_across_A": "The shortest distance between an atom of the substrate and one of the film.", "interface_dipole_eV": "How far joining raises the film's levels against the substrate's, from where a common vacuum level puts them."}, "search": ["the learned potential PET-MAD, with D3's dispersion, relaxed 32 placings, and has a work of separation of 0.33 J/m² for this one", "MgTe₂ ends, before relaxing and in one cell of its face, in Te₂, Mg₂ at 0.8 Å, Te₂ at 1.6 Å", "InTe ends, before relaxing and in one cell of its face, in InTe, InTe at 3.1 Å"], "other_endings": [], "bonding": "shortest distance across 3.01 Å (In–Te, the film's atom first); contacts within 1.17 times their covalent radii and 0.7 Å of both atoms' shortest: In–Te 3.0 per nm² at 3.01–3.10 Å, In–Mg 1.0 per nm² at 3.29 Å", "structure": {"cell_A": [[7.043, 7.043, 0.0], [-7.043, 7.043, 0.0], [0.0, 0.0, 48.0]], "symbols": "Te Te Mg Mg Te Te Te Te Mg Mg Te Te Te Te Mg Mg Te Te Te Te Mg Mg Te Te Te Te Mg Mg Te Te Te Te Mg Mg Te Te Te Te Mg Mg Te Te Te Te Mg Mg Te Te Te Te Mg Mg Te Te Te Te Mg Mg Te Te Te Te Mg Mg Te Te Te Te Mg Mg Te Te Te Te Mg Mg Te Te Te Te Mg Mg Te Te In Te In Te In Te In Te In Te In Te In Te In Te In Te In Te In Te In Te In Te In Te In Te In Te In Te In Te In Te In Te", "substrate_atoms": 84, "positions_from_the_learned_potential_A": [[4.35, 6.11, 6.61], [-0.82, 9.63, 6.61], [6.91, 7.02, 7.69], [-3.38, 10.53, 7.68], [-4.32, 7.76, 8.14], [0.8, 4.24, 8.14], [4.34, 4.35, 10.27], [-0.83, 7.88, 10.28], [0.04, 3.55, 10.96], [-3.57, 7.07, 10.96], [2.72, 2.72, 11.8], [0.8, 6.25, 11.8], [4.32, 6.25, 13.72], [-0.8, 9.77, 13.72], [0.0, 0.0, 14.52], [3.52, 3.52, 14.52], [-4.32, 7.84, 15.32], [0.8, 4.32, 15.32], [4.32, 4.32, 17.24], [-0.8, 7.84, 17.24], [0.0, 3.52, 18.04], [-3.52, 7.04, 18.04], [2.72, 2.72, 18.84], [0.8, 6.25, 18.84], [4.32, 6.25, 20.77], [-0.8, 9.77, 20.77], [0.0, 0.0, 21.56], [3.52, 3.52, 21.56], [-4.32, 7.84, 22.36], [0.8, 4.32, 22.36], [4.32, 4.32, 24.29], [-0.8, 7.84, 24.29], [0.01, 3.49, 25.06], [-3.5, 7.04, 25.1], [-4.28, 9.75, 25.92], [0.8, 6.22, 25.86], [4.32, 6.23, 27.79], [-0.76, 9.78, 27.89], [6.98, 7.09, 28.47], [-3.44, 10.62, 28.61], [-4.51, 8.05, 29.25], [0.83, 4.41, 29.22], [-2.69, 6.11, 6.61], [-0.82, 2.59, 6.61], [-0.14, 7.02, 7.69], [-3.38, 3.49, 7.68], [2.73, 7.76, 8.14], [0.8, 11.29, 8.14], [-2.7, 4.35, 10.27], [-0.83, 0.83, 10.28], [0.04, 10.59, 10.96], [3.48, 7.07, 10.96], [2.72, 9.77, 11.8], [-6.25, 6.25, 11.8], [-2.72, 6.25, 13.72], [-0.8, 2.72, 13.72], [0.0, 7.04, 14.52], [-3.52, 3.52, 14.52], [2.72, 7.84, 15.32], [0.8, 11.36, 15.32], [-2.72, 4.32, 17.24], [6.25, 7.84, 17.24], [0.0, 10.56, 18.04], [3.52, 7.04, 18.04], [2.72, 9.77, 18.84], [-6.25, 6.25, 18.84], [-2.72, 6.25, 20.77], [-0.8, 2.72, 20.77], [0.0, 7.04, 21.56], [-3.52, 3.52, 21.56], [2.72, 7.84, 22.36], [0.8, 11.36, 22.36], [-2.72, 4.32, 24.29], [6.25, 7.84, 24.29], [-0.02, 10.56, 25.07], [3.53, 7.04, 25.06], [2.72, 9.76, 25.9], [0.8, 13.27, 25.85], [-2.75, 6.25, 27.92], [-0.86, 2.74, 27.78], [-0.02, 7.06, 28.46], [3.53, 10.54, 28.6], [2.67, 7.75, 29.49], [0.89, 11.52, 29.32], [-3.99, 6.18, 41.16], [1.65, 1.96, 41.39], [1.65, 1.95, 38.31], [-3.98, 6.18, 38.14], [-3.93, 6.16, 35.13], [1.67, 1.92, 35.17], [1.72, 1.9, 32.11], [-4.1, 6.07, 32.29], [0.24, 4.77, 41.16], [-1.17, 7.59, 41.39], [-1.16, 7.59, 38.31], [0.24, 4.77, 38.14], [0.22, 4.82, 35.2], [-1.2, 7.59, 35.07], [-1.24, 7.53, 31.84], [0.39, 4.79, 32.4], [1.65, 8.99, 41.16], [0.24, 11.82, 41.39], [0.25, 11.81, 38.31], [1.65, 9.0, 38.14], [1.68, 9.01, 35.15], [0.24, 11.82, 35.21], [0.17, 11.77, 32.21], [1.55, 9.07, 32.3], [5.87, 7.58, 41.16], [-2.57, 3.36, 41.39], [-2.57, 3.36, 38.31], [5.88, 7.59, 38.14], [5.92, 7.62, 34.97], [-2.53, 3.34, 35.05], [-2.55, 3.34, 31.81], [6.02, 7.47, 31.86], [-2.58, 10.4, 41.16], [3.06, 6.18, 41.39], [3.06, 6.18, 38.31], [-2.57, 10.41, 38.14], [-2.59, 10.4, 34.96], [3.1, 6.27, 35.21], [3.12, 6.29, 32.19], [-2.63, 10.67, 31.7]], "relaxed_positions_A": [[4.35, 6.11, 6.61], [-0.82, 9.63, 6.61], [6.91, 7.02, 7.69], [-3.38, 10.53, 7.68], [-4.32, 7.76, 8.14], [0.8, 4.24, 8.14], [4.34, 4.35, 10.27], [-0.83, 7.88, 10.28], [0.04, 3.55, 10.96], [-3.57, 7.07, 10.96], [2.72, 2.72, 11.8], [0.8, 6.25, 11.8], [4.32, 6.25, 13.72], [-0.8, 9.77, 13.72], [0.0, 0.0, 14.52], [3.52, 3.52, 14.52], [-4.32, 7.84, 15.32], [0.8, 4.32, 15.32], [4.32, 4.32, 17.24], [-0.8, 7.84, 17.24], [0.0, 3.52, 18.04], [-3.52, 7.04, 18.04], [2.72, 2.72, 18.84], [0.8, 6.25, 18.84], [4.32, 6.25, 20.77], [-0.8, 9.77, 20.77], [0.0, 0.0, 21.56], [3.52, 3.52, 21.56], [-4.32, 7.84, 22.36], [0.8, 4.32, 22.36], [4.32, 4.32, 24.29], [-0.8, 7.84, 24.29], [0.01, 3.5, 25.07], [-3.5, 7.03, 25.12], [-4.28, 9.76, 25.91], [0.8, 6.24, 25.87], [4.34, 6.22, 27.82], [-0.76, 9.79, 27.93], [7.01, 7.11, 28.54], [-3.47, 10.61, 28.61], [-4.46, 8.03, 29.34], [0.82, 4.4, 29.21], [-2.69, 6.11, 6.61], [-0.82, 2.59, 6.61], [-0.14, 7.02, 7.69], [-3.38, 3.49, 7.68], [2.73, 7.76, 8.14], [0.8, 11.29, 8.14], [-2.7, 4.35, 10.27], [-0.83, 0.83, 10.28], [0.04, 10.59, 10.96], [3.48, 7.07, 10.96], [2.72, 9.77, 11.8], [-6.25, 6.25, 11.8], [-2.72, 6.25, 13.72], [-0.8, 2.72, 13.72], [0.0, 7.04, 14.52], [-3.52, 3.52, 14.52], [2.72, 7.84, 15.32], [0.8, 11.36, 15.32], [-2.72, 4.32, 17.24], [6.25, 7.84, 17.24], [0.0, 10.56, 18.04], [3.52, 7.04, 18.04], [2.72, 9.77, 18.84], [-6.25, 6.25, 18.84], [-2.72, 6.25, 20.77], [-0.8, 2.72, 20.77], [0.0, 7.04, 21.56], [-3.52, 3.52, 21.56], [2.72, 7.84, 22.36], [0.8, 11.36, 22.36], [-2.72, 4.32, 24.29], [6.25, 7.84, 24.29], [-0.02, 10.56, 25.09], [3.53, 7.03, 25.08], [2.72, 9.76, 25.89], [0.8, 13.28, 25.87], [-2.75, 6.23, 27.91], [-0.83, 2.71, 27.78], [-0.04, 7.05, 28.5], [3.58, 10.53, 28.62], [2.68, 7.72, 29.51], [0.9, 11.5, 29.35], [-3.99, 6.21, 41.17], [1.65, 1.99, 41.4], [1.65, 1.98, 38.32], [-3.99, 6.21, 38.15], [-3.92, 6.18, 35.14], [1.67, 1.98, 35.19], [1.66, 1.99, 32.13], [-4.13, 6.11, 32.32], [0.24, 4.8, 41.17], [-1.17, 7.62, 41.4], [-1.17, 7.62, 38.32], [0.24, 4.8, 38.15], [0.24, 4.85, 35.2], [-1.25, 7.64, 34.99], [-1.25, 7.56, 31.76], [0.35, 4.83, 32.39], [1.65, 9.02, 41.17], [0.24, 11.85, 41.4], [0.24, 11.84, 38.32], [1.65, 9.03, 38.15], [1.72, 9.05, 35.17], [0.23, 11.78, 35.23], [0.15, 11.8, 32.24], [1.56, 9.07, 32.33], [5.87, 7.62, 41.17], [-2.58, 3.4, 41.4], [-2.57, 3.39, 38.32], [5.87, 7.62, 38.15], [5.95, 7.63, 34.99], [-2.52, 3.36, 35.01], [-2.57, 3.43, 31.78], [5.99, 7.52, 31.87], [-2.58, 10.43, 41.17], [3.06, 6.21, 41.4], [3.06, 6.21, 38.32], [-2.58, 10.44, 38.15], [-2.59, 10.43, 35.0], [3.08, 6.29, 35.24], [3.13, 6.34, 32.24], [-2.64, 10.7, 31.79]], "largest_force_eV_per_A": 0.035}, "run_times": ["structure search with the learned potential PET-MAD and D3 (124 atoms): 147 s on 16 vCPUs (AMD EPYC).", "r²SCAN+rVV10 potentials and edges of a bulk crystal in our DFT code (12 atoms): 6 s on 16 vCPUs (AMD EPYC).", "HSE06 band edges of a bulk crystal in our DFT code (12 atoms): 18 s on 16 vCPUs (AMD EPYC).", "r²SCAN+rVV10 relaxation of a slab in our DFT code, 3 runs (40 to 124 atoms): 51 to 357 s each on 16 vCPUs (AMD EPYC, Intel Xeon).", "r²SCAN+rVV10 single point of a slab in our DFT code, 3 runs (40 to 124 atoms): 53 to 513 s each on 16 vCPUs (AMD EPYC, Intel Xeon)."]}